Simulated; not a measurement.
{"formula": "MgCu2Ga", "space_group": "P6_3/mmc", "property": "Bader charges", "method": {"name": "r²SCAN, with Bader's analysis of the density", "program": "our DFT code", "known_error": "In our tests on over 100 crystals, our DFT code's and VASP's mean charges of an element differed by 0.01 e in the median, and by about 0.3 e at most, in perchlorates, where our DFT code's match a calculation with all the electrons."}, "notes": ["A Bader charge is not an oxidation state: in a salt it's usually smaller, and in an alloy it also counts how the atoms share the space.", "Our own script averages the atoms' charges, and gives any maximum of the density on a bond between two like atoms of a non-metal or metalloid to those atoms.", "Electrons between the atoms, as in an electride, count as an atom's unless the density has a maximum there."], "caution": "The crystal's structure or ground state is in some doubt; see the notes after the results.", "values": {"mean_charges_e": {"Mg": 1.6, "Cu": -0.74, "Ga": -0.11}, "mean_basin_volumes_Å3": {"Mg": 5.9, "Cu": 17.6, "Ga": 17.6}}, "structure": {"cell": {"a": 4.133, "c": 7.926}, "sites": [["Mg", "2c", "1/3", "2/3", 0.25], ["Cu", "4f", "1/3", "2/3", 0.5832], ["Ga", "2a", 0, 0, 0]], "relaxed_in": "r²SCAN", "starting_structure": "a guess, made by putting other elements into another crystal's structure, and relaxing or resizing it with learned potentials"}, "ground_state": {"method": "r²SCAN", "program": "our DFT code", "energy_above_hull_meV_per_atom": 29, "magnetic_order": "none"}, "notes_on_the_results": {"notes": ["The remaining notes are on the crystal's structure and ground state.", "Learned potentials relaxed some other structures of this formula and put them higher, and DFT didn't calculate them, so one may still be lower."]}, "run_times": {"this_property": ["Our DFT code, r²SCAN single point with Bader charges (8 atoms, 1,008 k-points): 32 s on 4 vCPUs (Intel Xeon)."]}}